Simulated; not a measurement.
{"formula": "K5CmMo4O16", "space_group": "P2/m", "property": "magnetic ground state among collinear orders", "method": {"name": "r²SCAN", "program": "dft", "known_error": "On compounds of Ce, Yb and the actinides in our tests, it told rightly whether a magnet has a net moment or is an antiferromagnet in 29 of 41, and gave moments to 30 of 43 that have no magnetic order."}, "notes": ["The moments are spins alone, and a site's is that within a sphere whose radius is about 0.4 of its atom's shortest bond.", "The values with spin–orbit coupling rest on a further run, with no atom moved and the spins started along c. All the others leave it out.", "Nearly all the compounds of Cm from which the hull is built are copies of like elements' compounds, so a missing competing phase is likelier than usual.", "In a wide-gap oxide of Ti, V, Nb, Ta, Mo or W, the gap in r²SCAN is typically 0 to 15% below the measured edge of absorption, by our tests.", "With spin–orbit coupling a gap in r²SCAN is usually too narrow, so it needn't be nearer the real one than the gap without."], "caution": "Some of these results are doubtful; see the notes after them.", "structure": {"cell": {"a": 7.794, "b": 6.08, "c": 9.595, "beta": 106.03}, "sites": [["K", "1a", 0, 0, 0], ["K", "2m", 0.4197, 0, 0.8134], ["K", "2n", 0.1525, 0.5, 0.7107], ["Cm", "1h", 0.5, 0.5, 0.5], ["Mo", "2m", 0.1886, 0, 0.4073], ["Mo", "2n", 0.2844, 0.5, 0.0937], ["O", "2m", 0.0451, 0, 0.6592], ["O", "2m", 0.2748, 0, 0.2594], ["O", "2n", 0.0961, 0.5, 0.159], ["O", "2n", 0.4792, 0.5, 0.251], ["O", "4o", 0.2758, 0.2444, 0.5086], ["O", "4o", 0.2868, 0.2674, 0.9854]], "relaxed_in": "r²SCAN", "starting_structure": "a guess, made by putting other elements into another crystal's structure, with its cell estimated from like compounds, by learned potentials and a fit to DFT's volumes"}, "values": {"magnetic_order": "ferromagnetic", "kind_of_order_is_decided_in_this_method": false, "net_moment_μB_per_formula_unit": 7.0, "magnetisation_T": 0.19, "site_moments_μB": {"Cm": 6.41}, "with_spin_orbit": {"sizes_of_spin_moments_μB": {"Cm": 6.23}, "net_spin_moment_μB_per_formula_unit": 6.83}, "without_it_on_the_same_k_points": {"sizes_of_spin_moments_μB": {"Cm": 6.41}, "net_spin_moment_μB_per_formula_unit": 7.0}, "list_of_orders": [{"order": "spins opposed in all of the Cm–Cm pairs at 6.08 Å, none at 7.79 Å and all at 9.60 Å", "energy_meV_per_magnetic_atom": -0.2}, {"order": "spins opposed in all of the Cm–Cm pairs at 6.08 Å, none at 7.79 Å and none at 9.60 Å", "energy_meV_per_magnetic_atom": -0.2}, {"order": "spins opposed in all of the Cm–Cm pairs at 6.08 Å, all at 7.79 Å and all at 9.60 Å", "energy_meV_per_magnetic_atom": -0.2}, {"order": "spins opposed in all of the Cm–Cm pairs at 6.08 Å, all at 7.79 Å and none at 9.60 Å", "energy_meV_per_magnetic_atom": -0.2}, {"order": "parallel spins", "energy_meV_per_magnetic_atom": 0}]}, "ground_state": {"method": "r²SCAN", "program": "dft", "energy_above_hull_meV_per_atom": 4}, "notes_on_the_results": {"notes": ["By their coarse meshes of k-points, the list's energies can be several meV off.", "The lowest orders that were compared lie within 1 meV per magnetic atom of each other, so in this method the crystal would order only below about 10 K, if at all, unless other pairs of spins couple more strongly.", "The magnetic order is undecided, since the lowest states are too close to rank with confidence. One of them has opposed spins and no net moment, and the values are for another.", "No state is clearly lower than this one, of those found from eight collinear starts. The list's distances and energies, per Cm, are from rougher runs with fewer k-points, on the structure relaxed from parallel spins. With the full k-points, and relaxed only where that promised a gain, the best other state lies 0.2 meV per Cm lower. That is so slight that parallel spins are shown by convention. The gap depends on the order: in r²SCAN and on the same k-points, another state, with opposed spins and no net moment, has a gap that is 0.07 eV wider. The list leaves out further states, from 0.0 up."]}}